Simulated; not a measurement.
{"what": "One H atom of 5 eV hits Si(100)-(2×1), with one F on each dimer atom, along the normal, as an ion from a plasma would", "aimed_at": "point 1 of an evenly scattered sequence", "series": "Other records change one of the energy, the projectile, the angle, the aim and the surface.", "method": "Born–Oppenheimer dynamics on r²SCAN forces from plane-wave PAW DFT in VASP, at a cutoff of 400 eV, with the PAW files Si_GW, H_GW and F_GW_new, the Γ point, Gaussian smearing of 0.08 eV and no dipole correction. Our script moved the atoms by velocity Verlet, with a varying time step. The slab was relaxed in r²SCAN, to forces of 0.02 eV/Å, and starts at rest, with no thermal or zero-point motion. The H arrives as a neutral atom with 5 eV far from the surface, and stands for an ion that has been neutralised on its way in. It starts spin-polarised, and the total spin is free to change. The atoms at the slab's back are on weak springs, with friction and a mass of at least 16 daltons, so that they take up the shock as a deep solid would. Atoms over 6.1 Å to the side of the first contact have a weaker friction, which takes up what would have spread sideways, unless the projectile has touched them or they're off their sites. Spin-polarised states are tried as atoms come loose. They're also tried every 70 steps while a bond is broken. If a trial's state is lower, and the atom or group that gains the moment is loose, that gets the difference back as motion, having been pulled back by too high a state. Otherwise the difference is lost. Whatever comes clear of the slab is taken out of the cell, and its energy is corrected for the rest of its way by calculating it and the slab apart. The run ends 60 fs after the last atom had 1 eV or was on its way out, or at a limit of time or steps. It goes on for up to 510 fs after the hardest collision while a halogen, or a projectile heavier than He, is driven in and most of the energy is potential, since it may then rebound. If a bond has changed, an atom other than H is over 2 Å from its place, or the slab has gained or lost an atom, it's then relaxed with its back held, which is a sudden quench.", "surface": "The slab was cut from the bulk crystal, with 7 atomic layers and an H-capped back. The lowest 2 layers and their H are held. For this impact it was repeated sideways, to 2 times the area and thickened by 2.7 Å of its crystal. The cell is Si₁₄₄F₁₆H₃₂, over 236 Å², and 13.2 Å thick. Here only 64 atoms count as its back, and the rest are free.", "known_errors": "This is one trajectory, and no yield or mean. The first collision changes smoothly with the aim and the energy, but what leaves and what damage stays can change wholly with a shift of a few tenths of an Å, as a real surface's vibrations would bring. The surface is undamaged, where one under a plasma is soon disordered. The electrons stay in their ground state, so an ion's neutralisation energy and any heating of the electrons are left out. Along the part of its path that lies no more than 1 Å outside the slab, Lindhard and Scharff's formula puts the projectile's loss to them at 1.1 eV (21% of its energy), which is only a rough guide for so slow an atom. The usual cells' sizes and frictions were tested with the learned potential NEP89 and a ZBL repulsion, on 780 impacts of Ar at 25 to 75 eV on 13 surfaces, against cells of about 800 to 1,500 atoms, which for the amorphous ones were wider but no deeper. The projectile's fate was the same in 97%, and the energy that it kept differed by a mean 0.4% of the impact's. Where either cell lost an atom off its top, both lost as many in about 70%. The counts of broken bonds differed by 28% of their mean. This sort of impact hasn't been checked against measurements.", "depths": "Depths count down from the host's top, which is the highest atom of its own elements in the slab at rest, outside any loose molecule, and are negative above that. Bonds are judged by distance.", "first_atoms_near_the_line_of_flight_in_r²SCAN": [{"atom": "Si", "depth_Å": 2.46, "off_the_line_by_Å": 1.31, "bonded_to": "4 Si", "its_shortest_bond_Å": 2.37}, {"atom": "Si", "depth_Å": 3.85, "off_the_line_by_Å": 0.63, "bonded_to": "4 Si", "its_shortest_bond_Å": 2.37}, {"atom": "Si", "depth_Å": 5.28, "off_the_line_by_Å": 1.89, "bonded_to": "4 Si", "its_shortest_bond_Å": 2.34}, {"atom": "Si", "depth_Å": 8.01, "off_the_line_by_Å": 1.31, "bonded_to": "4 Si", "its_shortest_bond_Å": 2.34}], "outcome_in_r²SCAN": "The H is reflected, and keeps 4.03 eV (80.6% of its energy). Nothing else leaves within 108 fs. No bond is left broken or new.", "the_trajectory_in_r²SCAN": {"fs": 108, "steps": 176, "the_projectile's_greatest_depth_Å": 2.87, "its_closest_approaches_Å": {"F": 1.93, "Si": 1.02}, "what_came_clear": [{"what": "H", "through": "the top", "clear_after_fs": 47, "kinetic_energy_far_away_eV": 4.03, "degrees_from_the_normal": 7, "turned_by_degrees": 173, "cost_of_the_rest_of_its_way_when_taken_out_eV": 0.01}], "greatest_kinetic_energy_of_one_of_the_slab's_atoms_eV": {"Si": {"in_the_trajectory": 0.73, "from_a_head-on_collision_of_two_free_atoms": 0.67}, "F": {"in_the_trajectory": 0.01, "from_a_head-on_collision_of_two_free_atoms": 0.96}}, "where_the_energy_is_at_the_end_eV": {"the_motion_of_all_that_left": 4.03, "the_motion_of_all_that_stayed": 0.46, "potential_energy": 0.44, "taken_up_by_friction": 0.02, "lost_in_changes_of_electronic_state": 0.0, "lost_by_the_total's_error": 0.03}, "some_steps": {"columns": ["fs", "the projectile's depth, Å", "its kinetic energy, eV", "its nearest atom, Å", "the slab's kinetic energy, eV", "the potential energy, eV"], "rows": [[0.3, -3.48, 5.01, "F 2.86", 0.0, -0.01], [2.3, -2.85, 5.0, "F 2.47", 0.0, 0.0], [4.4, -2.22, 4.96, "F 2.20", 0.0, 0.04], [6.4, -1.59, 4.95, "F 2.09", 0.0, 0.04], [8.5, -0.96, 5.04, "F 2.18", 0.0, -0.05], [10.5, -0.33, 5.16, "F 2.44", 0.0, -0.18], [12.5, 0.3, 5.27, "Si 2.48", 0.0, -0.29], [14.4, 0.93, 5.37, "Si 1.95", 0.0, -0.41], [21.9, 2.87, 0.38, "Si 1.02", 0.28, 4.34], [30.6, 0.56, 4.31, "Si 2.57", 0.6, 0.05], [37.3, -1.31, 3.97, "F 1.95", 0.29, 0.69], [46.4, -3.82, 4.04, "F 3.06", 0.22, 0.7], [86.8, null, null, null, 0.29, 0.65]]}}, "the_hardest_collision": {"about": "The step with the greatest force on the projectile, before anything had left. Its potential energy counts from the slab at rest and the projectile far away, and is a single point in each method on r²SCAN's structures. ", "fs": 21.9, "depth_Å": 2.87, "nearest_atom": "Si", "distance_Å": 1.02, "r²SCAN_force_eV_per_Å": 24.6, "the_projectile's_kinetic_energy_eV": 0.38, "potential_energy_eV": {"r²SCAN": 4.34, "r²SCAN+rVV10": 4.31, "PBEsol": 4.11, "RPBE": 4.52}, "the_methods'_spread": "0.41 eV, which is 8% of the impact's energy"}, "starting_structure": {"about": "36 atoms at and beneath the first contact, relaxed in r²SCAN. All places are in Cartesian Å, with x and y from the aim, and z from the host's top. The line of flight crosses x = y = 0 at z = 3.50.", "cell": [[10.872, 10.872, 0.0], [-10.872, 10.872, 0.0], [0.0, 0.0, 27.2]], "r²SCAN_gap_on_these_k-points_eV": 1.16, "atoms": ["F -2.00 1.12 1.52", "F 0.72 3.84 1.52", "F -4.72 -1.60 1.52", "F 0.96 -1.85 1.51", "F 3.68 0.87 1.51", "F -1.75 -4.56 1.51", "Si 1.35 -2.23 0.00", "Si -2.38 1.50 0.00", "Si 4.07 0.49 0.00", "Si 0.34 4.22 0.00", "Si 3.06 -3.94 0.00", "Si -1.37 -4.94 0.00", "Si -4.09 3.21 0.00", "Si -5.09 -1.22 0.00", "Si -0.57 2.41 -1.19", "Si -3.29 -0.31 -1.19", "Si 2.26 -0.42 -1.20", "Si -0.45 -3.14 -1.20", "Si 4.98 2.30 -1.20", "Si 2.15 5.13 -1.20", "Si 0.85 1.00 -2.46", "Si -1.87 -1.72 -2.46", "Si 3.56 3.71 -2.46", "Si 3.57 -1.73 -2.67", "Si -1.87 3.71 -2.67", "Si 0.85 -4.44 -2.67", "Si -4.59 0.99 -2.67", "Si -0.51 -0.37 -3.85", "Si 2.21 2.35 -3.85", "Si -3.23 -3.08 -3.85", "Si 2.21 -3.08 -4.00", "Si -3.23 2.35 -4.00", "Si 0.83 -1.70 -5.28", "Si -1.84 0.97 -5.28", "Si 3.55 1.02 -5.28", "Si 0.88 3.69 -5.28"]}, "run_times": ["r²SCAN relaxation in VASP (192 atoms): 1,748 s on 32 vCPUs (AMD EPYC).", "single points of a free atom or molecule in VASP, in several spin states (r²SCAN) (1 atoms): 30 s on 16 vCPUs (AMD EPYC).", "a leg of a r²SCAN trajectory in VASP, 4 runs (193 atoms): 6,532 to 7,620 s each on 32 vCPUs (AMD EPYC, Intel Xeon).", "single points in VASP (r²SCAN, r²SCAN+rVV10, PBEsol, RPBE), 2 runs (192 to 193 atoms): 603 to 1,070 s each on 32 vCPUs (Intel Xeon).", "single points of a free atom or molecule in VASP, in several spin states (r²SCAN, r²SCAN+rVV10, PBEsol, RPBE) (1 atoms): 65 s on 16 vCPUs (AMD EPYC).", "r²SCAN single point in VASP, with Bader's charges by critic2 (192 atoms): 302 s on 32 vCPUs (Intel Xeon)."]}